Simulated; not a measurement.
{"material": "Pnma LaInO₃(100) on P-4m2 HgCdTe₂(100) [zincblende (110)]", "family": "junctions of semiconductors and insulators", "design": {"substrate": "HgCdTe2", "film": "LaInO3", "fit": 1}, "method": "One abrupt interface between two stoichiometric slabs in vacuum, at 0 K, with the film strained to the substrate. Indices are on the axes of each space group's standard setting. Each crystal was relaxed beforehand in r²SCAN+rVV10 in VASP. The learned potential PET-MAD ranked its faces and endings, and with D3 chose the arrangement, and but for magnetic metals and some other magnets set the film's thinning and inner displacements and each slab's far face, which DFT holds as they are. r²SCAN+rVV10 in our DFT code (PAW, 480 eV, dipole correction) relaxed up to 6 Å on each side of the interface, and the same atoms of each slab alone, for up to three pairs of endings. The values are those of the pair with the highest work of separation less the cost of its two cuts, which is the potential's less what the bare slabs gain in DFT. Band edges are those of the unstrained bulk crystals in HSE06, plus any spin–orbit shift from r²SCAN in VASP, lined up by the atoms' potentials in each slab's middle, and followed to the interface along any field there.", "check_against_measurements": {"summary": "The valence offsets were compared with published measurements on 103 pairs, whatever face was measured, and the conduction offsets on 40, many of them derived from measured gaps. They were 0.91 and 0.93 eV off (root mean square). Half of the valence offsets were within 0.38 eV, but 19 missed by over 1 eV, and the worst by 3.9 eV. Sorted afterwards, those with a face that is said to be made neutral by a partly filled plane, or with a warning of a field, did no better than predicting no change, and those with a gap of over 6 eV were about 1.2 eV off. The work and the dipole are unchecked. About a fifth of the library was added after this comparison: most of its magnets, ordered alloys and semimetals, every crystal of over 24 atoms, and those with Pr, Nd or a noble gas.", "properties": {"valence offset": {"bar": "missed, with a mean error in a change of 0.92 eV, against a bar of 0.35 and 1.76 for predicting no change", "least_change_taken_as_resolved": "0.95 eV"}, "conduction offset": {"bar": "missed, with a mean error in a change of 0.70 eV, against a bar of 0.35 and 1.42 for predicting no change", "least_change_taken_as_resolved": "0.95 eV"}}}, "warnings": ["Spin–orbit coupling may close or invert HgCdTe₂'s gap, which these edges don't allow for, so they may be out by a few tenths of an eV.", "Under this face, HgCdTe₂'s ordered cell has planes with unlike shares of Hg and Cd, where a random alloy's are alike. So its bare levels and the values belong to this ordering and ending, and needn't be the alloy's.", "HgCdTe₂ is a small ordered cell, which stands for a crystal whose mixed atoms are usually disordered. Its gap and band edges may differ from a random one's by a few tenths of an eV.", "Nothing tests how far the two crystals would react in time, or whether this interface could be grown. Other faces, endings or oxygen contents can give very different values."], "substrate": {"formula": "HgCdTe2", "space_group": "P-4m2", "lattice_lengths_A": [4.609, 4.609, 6.555], "face": "(100)", "cells_in_the_ending": 1, "outer_planes_before_relaxing": "CdTe, HgTe at 2.3 Å", "on_the_relaxed_bare_face": "each element's outermost atom lies at a depth of 0.0 Å for Te, 0.8 Å for Cd and 2.4 Å for Hg", "hse06_gap_eV": 0.43, "r2scan_rvv10_gap_without_spin_orbit_coupling_eV": 0.29, "spin_orbit_coupling_included": true, "bare_ionisation_energy_eV": 5.1, "bare_electron_affinity_eV": 4.67}, "film": {"formula": "LaInO3", "space_group": "Pnma", "lattice_lengths_A": [5.941, 8.227, 5.723], "face": "(100)", "cells_in_the_ending": 1, "outer_planes_before_relaxing": "O₂, LaO at 0.9 Å, In₂O at 1.3 Å, La at 1.5 Å", "on_the_relaxed_bare_face": "each element's outermost atom lies at a depth of 0.0 Å for O, 0.6 Å for La and 1.0 Å for In", "note": "The lattice lengths are the unstrained crystal's, and the bare levels the strained film's.", "hse06_gap_eV": 4.35, "r2scan_rvv10_gap_without_spin_orbit_coupling_eV": 3.51, "spin_orbit_coupling_included": true, "bare_ionisation_energy_eV": 6.91, "bare_electron_affinity_eV": 2.56}, "fit": "2 cells of LaInO₃(100) on 3 of HgCdTe₂(100), with [010] along [011], in 90.6 Å² and 200 atoms; the film is strained by −1.1% and −2.6% in the plane and +1.9% along its normal", "values": {"valence_offset_eV": -2.1, "conduction_offset_eV": 1.82, "work_of_separation_J_per_m2": 0.5, "shortest_distance_across_A": 2.18, "interface_dipole_eV": -0.29, "alignment": "straddling (type I), with the lower conduction edge in HgCdTe₂ and the higher valence edge in HgCdTe₂"}, "standard_errors": {}, "definitions": {"valence_offset_eV": "The film's valence edge less the substrate's.", "conduction_offset_eV": "The film's conduction edge less the substrate's.", "work_of_separation_J_per_m2": "The energy to part the interface into two relaxed slabs, with the film still strained.", "shortest_distance_across_A": "The shortest distance between an atom of the substrate and one of the film.", "interface_dipole_eV": "How far joining raises the film's levels against the substrate's, from where a common vacuum level puts them."}, "search": ["the learned potential PET-MAD, with D3's dispersion, relaxed 32 placings of 2 pairs of endings, and has a work of separation of 0.53 J/m² for this one", "HgCdTe₂ ends, before relaxing and in one cell of its face, in CdTe, HgTe at 2.3 Å", "LaInO₃ ends, before relaxing and in one cell of its face, in O₂, LaO at 0.9 Å, In₂O at 1.3 Å, La at 1.5 Å", "HgCdTe₂'s indices are on its ordered cell's axes, and its (100) is the (110) face of its parent zincblende"], "other_endings": ["in the same DFT with HgCdTe₂ ending in HgTe, CdTe at 2.3 Å, which ranks 0.11 J/m² behind: valence offset −1.74 eV, conduction offset +2.18 eV, dipole −0.04 eV and work of separation 0.40 J/m², with a bare ionisation energy of 5.21 eV for HgCdTe₂ and O–Hg nearest across (its joined cell's furthest atom, of Hg, moved 0.99 Å)"], "bonding": "shortest distance across 2.18 Å (O–Cd, the film's atom first); contacts within 1.17 times their covalent radii and 0.7 Å of both atoms' shortest: O–Cd 2.2 per nm² at 2.18–2.35 Å, In–Te 1.1 per nm² at 3.16 Å, La–Te 2.2 per nm² at 3.38–3.47 Å, La–Cd 1.1 per nm² at 3.93 Å", "structure": {"cell_A": [[4.609, 6.555, 0.0], [-9.218, 6.555, 0.0], [0.0, 0.0, 57.6]], "symbols": "Hg Te Cd Te Hg Te Cd Te Hg Te Cd Te Hg Te Cd Te Hg Te Cd Te Hg Te Cd Te Hg Te Cd Te Hg Te Cd Te Hg Te Cd Te Hg Te Cd Te Hg Te Cd Te Hg Te Cd Te Hg Te Cd Te Hg Te Cd Te Hg Te Cd Te O O La O In In O La O O O O La O In In O La O O O O La O In In O La O O O O La O In In O La O O O O La O In In O La O O O O La O In In O La O O O O La O In In O La O O O O La O In In O La O O O O La O In In O La O O O O La O In In O La O O O O La O In In O La O O O O La O In In O La O O O O La O In In O La O O O O La O In In O La O O", "substrate_atoms": 60, "positions_from_the_learned_potential_A": [[-4.61, 6.11, 8.06], [-2.31, 11.33, 7.26], [-2.3, 9.91, 9.7], [-4.61, 8.26, 9.8], [-4.61, 6.56, 12.08], [-2.3, 11.46, 12.08], [-2.3, 9.83, 14.39], [-4.61, 8.2, 14.39], [-4.61, 6.56, 16.69], [-2.3, 11.46, 16.69], [-2.3, 9.83, 19.0], [-4.61, 8.2, 19.0], [-4.61, 6.56, 21.3], [-2.3, 11.46, 21.3], [-2.3, 9.83, 23.6], [-4.61, 8.2, 23.6], [-4.86, 6.45, 25.78], [-2.46, 11.36, 26.12], [-2.2, 9.44, 28.27], [-4.53, 7.79, 28.29], [-4.61, 12.66, 8.06], [2.3, 4.78, 7.26], [2.31, 3.36, 9.7], [0.0, 1.7, 9.8], [0.0, 0.0, 12.08], [2.3, 4.91, 12.08], [2.3, 3.28, 14.39], [-0.0, 1.65, 14.39], [0.0, 0.0, 16.69], [2.3, 4.91, 16.69], [2.3, 3.28, 19.0], [-0.0, 1.65, 19.0], [0.0, 0.0, 21.3], [2.3, 4.91, 21.3], [2.3, 3.28, 23.6], [-0.0, 1.65, 23.6], [0.06, 0.25, 26.12], [2.48, 4.91, 25.92], [-6.56, 9.81, 28.12], [-0.09, 2.12, 28.36], [-0.0, 6.11, 8.06], [-2.31, 4.78, 7.26], [-2.3, 3.36, 9.7], [0.0, 8.26, 9.8], [0.0, 6.56, 12.08], [-2.3, 4.91, 12.08], [-2.3, 3.28, 14.39], [0.0, 8.2, 14.39], [0.0, 6.56, 16.69], [-2.3, 4.91, 16.69], [-2.3, 3.28, 19.0], [0.0, 8.2, 19.0], [0.0, 6.56, 21.3], [-2.3, 4.91, 21.3], [-2.3, 3.28, 23.6], [0.0, 8.2, 23.6], [0.14, 6.44, 25.8], [-2.34, 5.13, 25.65], [-2.53, 3.03, 27.32], [0.12, 7.93, 28.08], [-6.75, 5.59, 50.34], [-4.61, 8.63, 50.34], [-4.03, 10.85, 49.75], [1.04, 2.34, 49.81], [1.52, 4.31, 49.37], [-0.65, 1.22, 49.37], [-2.13, 9.51, 49.32], [-6.37, 7.59, 49.21], [-8.74, 6.26, 48.28], [-5.91, 10.31, 48.28], [-5.86, 5.29, 47.49], [-4.03, 7.9, 47.49], [2.9, 5.92, 46.81], [-6.95, 8.01, 46.75], [-5.28, 9.27, 46.43], [-7.57, 6.02, 46.43], [-3.6, 10.55, 46.2], [-4.18, 6.05, 46.01], [-0.03, 0.07, 45.22], [2.81, 4.11, 45.22], [-6.41, 5.75, 44.57], [-4.64, 8.26, 44.57], [-4.19, 10.97, 43.74], [1.02, 2.34, 43.67], [1.65, 4.36, 43.38], [-0.65, 1.08, 43.38], [-2.33, 9.64, 43.1], [-6.34, 7.58, 43.02], [-8.72, 6.24, 42.19], [-5.88, 10.29, 42.19], [-5.88, 5.37, 41.55], [-4.12, 7.88, 41.55], [2.88, 5.94, 40.71], [-6.94, 8.01, 40.64], [-5.26, 9.27, 40.35], [-7.57, 5.99, 40.35], [-3.59, 10.54, 40.07], [-4.19, 6.05, 40.0], [-0.03, 0.07, 39.16], [2.81, 4.11, 39.17], [-6.41, 5.75, 38.52], [-4.64, 8.26, 38.52], [-4.19, 10.97, 37.68], [1.02, 2.34, 37.61], [1.65, 4.36, 37.33], [-0.65, 1.08, 37.33], [-2.33, 9.64, 37.04], [-6.34, 7.58, 36.97], [-8.72, 6.24, 36.14], [-5.88, 10.29, 36.13], [-5.89, 5.39, 35.53], [-4.12, 7.9, 35.51], [2.87, 5.97, 34.68], [-6.91, 7.99, 34.53], [-5.24, 9.28, 34.3], [-7.57, 5.98, 34.3], [-3.56, 10.52, 33.97], [-4.19, 6.07, 33.93], [-0.05, 0.13, 33.19], [2.8, 4.13, 33.2], [-6.38, 5.7, 32.48], [-4.61, 8.32, 32.38], [-4.19, 10.96, 31.57], [0.96, 2.42, 31.59], [1.73, 4.41, 31.41], [-0.61, 0.99, 31.24], [-2.33, 9.69, 30.63], [-6.47, 7.61, 30.98], [-8.32, 6.28, 30.45], [-6.02, 10.08, 30.24], [-2.14, 2.31, 50.34], [-0.0, 5.35, 50.34], [0.58, 7.57, 49.75], [-3.57, 5.62, 49.81], [-3.09, 7.59, 49.37], [-5.26, 4.49, 49.37], [2.48, 6.23, 49.32], [-1.76, 4.31, 49.21], [-4.14, 2.99, 48.28], [-1.3, 7.03, 48.28], [-1.26, 2.01, 47.49], [0.58, 4.62, 47.49], [-1.7, 9.2, 46.81], [-2.34, 4.74, 46.75], [-0.67, 5.99, 46.43], [-2.96, 2.74, 46.43], [1.01, 7.28, 46.2], [0.43, 2.77, 46.01], [-4.64, 3.34, 45.22], [-1.8, 7.39, 45.22], [-1.81, 2.47, 44.57], [-0.03, 4.98, 44.57], [0.42, 7.69, 43.74], [-3.59, 5.62, 43.67], [-2.96, 7.63, 43.38], [-5.26, 4.36, 43.38], [2.28, 6.37, 43.1], [-1.73, 4.3, 43.02], [-4.11, 2.96, 42.19], [-1.27, 7.01, 42.19], [-1.27, 2.09, 41.55], [0.49, 4.6, 41.55], [-1.73, 9.21, 40.71], [-2.33, 4.73, 40.64], [-0.65, 5.99, 40.35], [-2.96, 2.72, 40.35], [1.02, 7.26, 40.07], [0.42, 2.77, 40.0], [-4.64, 3.34, 39.16], [-1.8, 7.39, 39.17], [-1.81, 2.47, 38.52], [-0.03, 4.98, 38.52], [0.42, 7.69, 37.68], [-3.59, 5.62, 37.61], [-2.96, 7.63, 37.33], [-5.26, 4.36, 37.33], [2.28, 6.37, 37.04], [-1.73, 4.3, 36.97], [-4.11, 2.96, 36.14], [-1.27, 7.01, 36.13], [-1.3, 2.08, 35.51], [0.46, 4.62, 35.52], [-1.73, 9.2, 34.71], [-2.33, 4.72, 34.54], [-0.66, 6.01, 34.28], [-2.96, 2.7, 34.27], [1.01, 7.27, 33.96], [0.39, 2.76, 33.94], [-4.68, 3.39, 33.21], [-1.92, 7.4, 33.2], [-1.75, 2.45, 32.44], [-0.02, 4.94, 32.48], [0.47, 7.67, 31.49], [-3.76, 5.72, 31.53], [-2.89, 7.67, 31.27], [-5.26, 4.24, 31.36], [2.3, 6.37, 31.02], [-1.86, 4.4, 30.95], [-3.78, 3.17, 30.39], [-1.33, 6.62, 30.44]], "relaxed_positions_A": [[-4.61, 6.11, 8.06], [-2.31, 11.33, 7.26], [-2.3, 9.91, 9.7], [-4.61, 8.26, 9.8], [-4.61, 6.56, 12.08], [-2.3, 11.46, 12.08], [-2.3, 9.83, 14.39], [-4.61, 8.2, 14.39], [-4.61, 6.56, 16.69], [-2.3, 11.46, 16.69], [-2.3, 9.83, 19.0], [-4.61, 8.2, 19.0], [-4.61, 6.56, 21.3], [-2.3, 11.46, 21.3], [-2.3, 9.83, 23.6], [-4.61, 8.2, 23.6], [-4.91, 6.44, 25.77], [-2.49, 11.34, 26.12], [-2.17, 9.4, 28.28], [-4.51, 7.78, 28.27], [-4.61, 12.66, 8.06], [2.3, 4.78, 7.26], [2.31, 3.36, 9.7], [0.0, 1.7, 9.8], [0.0, 0.0, 12.08], [2.3, 4.91, 12.08], [2.3, 3.28, 14.39], [0.0, 1.65, 14.39], [0.0, 0.0, 16.69], [2.3, 4.91, 16.69], [2.3, 3.28, 19.0], [0.0, 1.65, 19.0], [0.0, 0.0, 21.3], [2.3, 4.91, 21.3], [2.3, 3.28, 23.6], [0.0, 1.65, 23.6], [0.04, 0.28, 26.16], [2.5, 4.91, 25.9], [-6.51, 9.83, 28.13], [-0.07, 2.16, 28.34], [-0.0, 6.11, 8.06], [-2.31, 4.78, 7.26], [-2.3, 3.36, 9.7], [0.0, 8.26, 9.8], [0.0, 6.56, 12.08], [-2.3, 4.91, 12.08], [-2.3, 3.28, 14.39], [0.0, 8.2, 14.39], [0.0, 6.56, 16.69], [-2.3, 4.91, 16.69], [-2.3, 3.28, 19.0], [0.0, 8.2, 19.0], [0.0, 6.56, 21.3], [-2.3, 4.91, 21.3], [-2.3, 3.28, 23.6], [0.0, 8.2, 23.6], [0.14, 6.41, 25.78], [-2.37, 5.13, 25.65], [-2.55, 3.02, 27.34], [0.14, 7.87, 28.08], [-6.75, 5.6, 50.34], [-4.61, 8.64, 50.34], [-4.03, 10.86, 49.75], [1.04, 2.35, 49.81], [1.52, 4.32, 49.37], [-0.65, 1.22, 49.37], [-2.13, 9.51, 49.32], [-6.37, 7.6, 49.21], [-8.74, 6.27, 48.28], [-5.91, 10.32, 48.28], [-5.86, 5.3, 47.49], [-4.03, 7.91, 47.49], [2.91, 5.93, 46.81], [-6.95, 8.02, 46.75], [-5.28, 9.28, 46.43], [-7.57, 6.03, 46.43], [-3.6, 10.56, 46.2], [-4.18, 6.06, 46.01], [-0.03, 0.08, 45.22], [2.81, 4.12, 45.22], [-6.41, 5.76, 44.57], [-4.64, 8.27, 44.57], [-4.19, 10.97, 43.74], [1.02, 2.35, 43.67], [1.65, 4.36, 43.38], [-0.65, 1.09, 43.39], [-2.33, 9.65, 43.1], [-6.34, 7.59, 43.02], [-8.72, 6.25, 42.19], [-5.88, 10.3, 42.19], [-5.88, 5.38, 41.55], [-4.11, 7.89, 41.55], [2.88, 5.95, 40.71], [-6.94, 8.02, 40.64], [-5.26, 9.28, 40.35], [-7.56, 6.0, 40.35], [-3.59, 10.55, 40.07], [-4.19, 6.06, 40.0], [-0.03, 0.08, 39.16], [2.81, 4.12, 39.17], [-6.41, 5.76, 38.52], [-4.64, 8.27, 38.52], [-4.19, 10.97, 37.68], [1.02, 2.35, 37.62], [1.65, 4.36, 37.33], [-0.65, 1.09, 37.33], [-2.33, 9.65, 37.04], [-6.34, 7.59, 36.97], [-8.72, 6.25, 36.14], [-5.88, 10.3, 36.13], [-5.89, 5.39, 35.52], [-4.12, 7.91, 35.51], [2.87, 5.98, 34.68], [-6.9, 7.99, 34.5], [-5.23, 9.3, 34.3], [-7.57, 5.98, 34.3], [-3.55, 10.53, 33.96], [-4.19, 6.08, 33.94], [-0.04, 0.13, 33.17], [2.81, 4.13, 33.19], [-6.38, 5.7, 32.47], [-4.61, 8.34, 32.38], [-4.18, 10.98, 31.57], [0.95, 2.46, 31.57], [1.73, 4.44, 31.4], [-0.61, 1.01, 31.23], [-2.33, 9.7, 30.61], [-6.47, 7.62, 31.02], [-8.31, 6.3, 30.43], [-6.01, 10.1, 30.23], [-2.14, 2.32, 50.34], [-0.0, 5.36, 50.34], [0.58, 7.58, 49.75], [-3.57, 5.63, 49.81], [-3.09, 7.6, 49.37], [-5.26, 4.5, 49.37], [2.48, 6.24, 49.32], [-1.76, 4.32, 49.21], [-4.13, 3.0, 48.28], [-1.3, 7.04, 48.28], [-1.25, 2.02, 47.49], [0.58, 4.63, 47.49], [-1.7, 9.21, 46.81], [-2.34, 4.74, 46.75], [-0.67, 6.0, 46.43], [-2.96, 2.75, 46.43], [1.01, 7.29, 46.2], [0.43, 2.78, 46.01], [-4.64, 3.35, 45.22], [-1.8, 7.4, 45.22], [-1.8, 2.48, 44.57], [-0.03, 4.99, 44.57], [0.42, 7.7, 43.74], [-3.59, 5.63, 43.67], [-2.96, 7.64, 43.38], [-5.26, 4.36, 43.39], [2.28, 6.38, 43.1], [-1.73, 4.31, 43.02], [-4.11, 2.97, 42.19], [-1.27, 7.02, 42.19], [-1.27, 2.1, 41.55], [0.49, 4.61, 41.55], [-1.73, 9.22, 40.71], [-2.33, 4.74, 40.64], [-0.65, 6.0, 40.35], [-2.96, 2.73, 40.35], [1.02, 7.27, 40.07], [0.42, 2.78, 40.0], [-4.64, 3.35, 39.16], [-1.8, 7.4, 39.17], [-1.8, 2.48, 38.52], [-0.03, 4.99, 38.52], [0.42, 7.7, 37.68], [-3.59, 5.63, 37.62], [-2.96, 7.64, 37.33], [-5.26, 4.36, 37.33], [2.28, 6.38, 37.04], [-1.73, 4.31, 36.97], [-4.11, 2.97, 36.14], [-1.27, 7.02, 36.13], [-1.3, 2.09, 35.5], [0.47, 4.63, 35.51], [-1.72, 9.21, 34.71], [-2.33, 4.73, 34.53], [-0.66, 6.02, 34.28], [-2.96, 2.71, 34.27], [1.01, 7.28, 33.97], [0.4, 2.77, 33.94], [-4.68, 3.38, 33.18], [-1.91, 7.41, 33.19], [-1.76, 2.46, 32.43], [-0.02, 4.96, 32.47], [0.47, 7.7, 31.53], [-3.77, 5.75, 31.51], [-2.9, 7.69, 31.28], [-5.26, 4.26, 31.35], [2.29, 6.39, 31.0], [-1.86, 4.42, 30.95], [-3.78, 3.19, 30.36], [-1.33, 6.64, 30.46]], "largest_force_eV_per_A": 0.021}, "run_times": ["structure search with the learned potential PET-MAD and D3 (200 atoms): 348 s on 16 vCPUs (AMD EPYC).", "r²SCAN+rVV10 potentials and edges of a bulk crystal in our DFT code, 2 runs (4 to 20 atoms): 4 to 13 s each on 16 vCPUs (AMD EPYC).", "HSE06 band edges of a bulk crystal in our DFT code (4 atoms): 8 s on 16 vCPUs (AMD EPYC).", "HSE06 band edges of a bulk crystal in our DFT code (20 atoms): 16 s on 60 vCPUs (AMD EPYC).", "r²SCAN+rVV10 relaxation of a slab in our DFT code, 5 runs (60 to 200 atoms): 56 to 1,607 s each on 16 vCPUs (AMD EPYC, Intel Xeon).", "r²SCAN+rVV10 single point of a slab in our DFT code, 5 runs (60 to 200 atoms): 48 to 905 s each on 16 vCPUs (AMD EPYC, Intel Xeon)."]}